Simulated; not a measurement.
{"formula": "LaNi4Sb2", "space_group": "P4_2/mnm", "property": "plasma frequency and Fermi velocity", "method": {"name": "r²SCAN", "program": "The DFT code and BoltzTraP2 26.3.1", "known_error": "In our tests on 28 metals, its plasma frequencies missed the measured ones by 13% in the median and were mostly too high, most of all in the magnets Fe and FeSn, at 1.7 and 2.6 times the measured."}, "notes": ["BoltzTraP2 interpolated the bands from 576 irreducible k-points. The sums over the Fermi surface are at 300 K, without spin–orbit coupling. The plasma frequency is Drude's, unscreened. All electrons are taken to have one mean free path λ, which isn't calculated. Correlations that make electrons heavier are left out."], "values": {"plasma_frequency_eV": 2.92, "rms_fermi_velocity_1e5_m_per_s": 2.66, "resistivity_times_mean_free_path_1e-16_ohm_m2": 16.2, "lowest_plasma_frequency_eV": 2.77, "highest_plasma_frequency_eV": 3.2, "resistivity_times_mean_free_path_along_best_axis_1e-16_ohm_m2": 14.4, "resistivity_times_mean_free_path_along_worst_axis_1e-16_ohm_m2": 17.3}, "structure": {"cell": {"a": 7.786, "c": 3.959}, "sites": [["La", "2a", 0, 0, 0], ["Ni", "8i", 0.1375, 0.5834, 0], ["Sb", "4f", 0.2786, 0.2786, 0]], "relaxed_in": "r²SCAN", "starting_structure": "a guess, made by putting other elements into a structure that a learned potential had relaxed, and scaling its cell"}, "ground_state": {"method": "r²SCAN", "program": "dft", "energy_above_hull_meV_per_atom": 155, "magnetic_order": "none"}, "notes_on_the_results": {"notes": ["The plasma frequency is 2.77 eV in the ab plane and 3.20 along c, with a root mean square of 2.92. On their own k-mesh, these sums have 0.79 states per eV and atom at the Fermi level.", "The resistivity times λ is 17.3 × 10⁻¹⁶ Ω m² in the ab plane and 14.4 along c, with a harmonic mean of 16.2."]}, "run_times": {"this_property": ["r²SCAN single point with band energies (14 atoms, 180 k-points, bands at 42 k-points): 45 s on 4 vCPUs (Intel Xeon).", "r²SCAN single point with band energies, 6 runs (14 atoms, 180 k-points): from 10 s (bands at 100 k-points) to 47 s (bands at 320 k-points) on 16 vCPUs, summing to 2.7 min.", "BoltzTraP2, band interpolation and Boltzmann transport, 4 runs (14 atoms, 9 bands): from 3 s (236 irreducible k-points) to 5 s (576 irreducible k-points) on 4 vCPUs (AMD EPYC), summing to 16 s.", "Together these used 47 vCPU-minutes."]}}